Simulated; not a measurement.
{"material": "P6₃mc MoN(10-10) on Fm-3m NiO(100)", "family": "metals on semiconductors and insulators", "design": {"substrate": "NiO", "film": "MoN", "fit": 1}, "method": "One abrupt interface between two stoichiometric slabs in vacuum, at 0 K, with the film strained to the substrate. Indices are on the axes of each space group's standard setting. Each crystal was relaxed beforehand in r²SCAN+rVV10 in VASP. The learned potential PET-MAD ranked its faces and endings, and with D3 chose the arrangement, and but for magnetic metals and some other magnets set the film's thinning and inner displacements and each slab's far face, which DFT holds as they are. r²SCAN+rVV10 in our DFT code (PAW, 480 eV, dipole correction) relaxed up to 6 Å on each side of the interface, and the same atoms of each slab alone, for up to three pairs of endings. The values are those of the pair whose joined cell has the lowest energy in that DFT, once their unlike far faces are allowed for. The joined cells have the same atoms, and what one far face costs more than another is taken from single points of the same method, on slabs as wide as one repeat of the ending, which have those far faces, as the potential relaxed them, under the same top. Band edges are those of the unstrained bulk crystals in HSE06, plus any spin–orbit shift, lined up by the atoms' potentials in each slab's middle, and followed to the interface along any field there.", "check_against_measurements": {"summary": "The barriers were compared with published measurements on 249 pairs, whatever face was measured and with a pair's two barriers related by its measured gap, and were 0.45 eV off for electrons and 0.53 for holes (root mean square), with the largest misses on wide gaps. Their differences between two substrates under one metal beat predicting none, though for electrons only narrowly without the gaps of over 5 eV, but those between two metals on one substrate didn't: they were 0.44 eV off against 0.38, though 70% of those measured at 0.2 eV or more had the right sign. The works were compared with those of 62 pairs, mostly from liquid drops on ceramics or glass and then raised by 28% (the median by which the solid metals' calculated surface energies exceed their liquids' measured surface tensions), and were 0.76 J/m² too high on average, most of all on nitrides, SiC and diamond, and their differences were worse than predicting none (1.04 against 0.54 J/m²). The dipole is unchecked. Where two metals' barriers were calculated to differ by 0.65 eV or more, the measured difference was typically a third of that, so a ranking of metals is the calculation's, and may not hold in real contacts. The 25 electron barriers that were calculated at 0.6 eV or less, with 1.5 eV or more for holes, were 0.5 eV too low on average. About a fifth of the library was added after this comparison: most of its magnets, ordered alloys and semimetals, every crystal of over 24 atoms, and those with Pr, Nd or a noble gas. Eleven electron barriers with those metals, seven of them Cr's, were then 0.77 eV off, or 0.43 without Cr on BN, which was 2.2 eV too low. Three more were stopped unfinished.", "properties": {"electron barrier": {"bar": "missed, with an error in a change of substrate of 0.63 eV, against a bar of 0.40 and 1.31 for predicting no change", "least_change_taken_as_resolved": "0.65 eV"}, "hole barrier": {"bar": "missed, with an error in a change of substrate of 0.80 eV, against a bar of 0.40 and 1.71 for predicting no change", "least_change_taken_as_resolved": "0.8 eV"}}, "failed": {"a barrier's change between two metals on one substrate": "an error of 0.44 eV, against a bar of 0.40 and 0.38 for predicting no change", "work of separation": "an error in a change of 1.04 J/m², against a bar of 0.45 and 0.54 for predicting no change"}}, "known_limit": "Against measurements of liquid metals on crystals with a gap, this method's works of separation did worse than predicting no change. They are those of ideal, clean faces, and can be many times the measured ones, above all on diamond, SiC and nitrides. Our DFT code often warns that a k-mesh, which is shifted off Γ, lacks the crystal's symmetry. For 107 bulk crystals with that warning, the HSE06 gaps were within 0.1 eV of VASP's. Its effect on the slabs is untested.", "warnings": ["HSE06 can miss a magnet's gap by over 1 eV. It makes those of iron(III)'s and chromium(III)'s oxides too wide, and those of manganese(II)'s compounds too narrow.", "Nothing tests how far the two crystals would react in time, or whether this interface could be grown. Other faces, endings or oxygen contents can give very different values."], "caution": "Some of these results are doubtful; see the notes after them.", "substrate": {"formula": "NiO", "space_group": "Fm-3m", "lattice_lengths_A": [4.149, 4.149, 4.149], "face": "(100)", "cells_in_the_ending": 1, "outer_planes_before_relaxing": "Ni₂O₂, Ni₂O₂ at 2.1 Å", "on_the_relaxed_bare_face": "each element's outermost atom lies at a depth of 0.0 Å for O and 0.0 Å for Ni", "space_group_note": "The group is that without the spins. The cell was relaxed in a magnetic order of lower symmetry.", "hse06_gap_eV": 4.62, "r2scan_rvv10_gap_without_spin_orbit_coupling_eV": 2.4, "spin_orbit_coupling_included": false, "bare_ionisation_energy_eV": 6.06, "bare_electron_affinity_eV": 1.44}, "film": {"formula": "MoN", "space_group": "P6_3mc", "lattice_lengths_A": [5.733, 5.733, 5.637], "face": "(10-10)", "cells_in_the_ending": 1, "outer_planes_before_relaxing": "N₂, Mo₄ at 0.8 Å, N₂ at 1.7 Å, N₂ at 2.5 Å", "on_the_relaxed_bare_face": "each element's outermost atom lies at a depth of 0.0 Å for N and 0.7 Å for Mo", "note": "The lattice lengths are the unstrained crystal's, and the bare levels the strained film's.", "bare_work_function_eV": null}, "fit": "1 cell of MoN(10-10) on 2 of NiO(100), with [0001] along [01-1], in 34.4 Å² and 120 atoms; the film is strained by +4.0% and +2.4% in the plane and −2.3% along its normal", "values": {"electron_barrier_eV": 1.51, "hole_barrier_eV": 3.11, "work_of_separation_J_per_m2": null, "shortest_distance_across_A": 1.89, "interface_dipole_eV": null}, "standard_errors": {}, "definitions": {"electron_barrier_eV": "The substrate's conduction edge less the Fermi level.", "hole_barrier_eV": "The Fermi level less the substrate's valence edge.", "work_of_separation_J_per_m2": "The energy to part the interface into two relaxed slabs, with the film still strained.", "shortest_distance_across_A": "The shortest distance between an atom of the substrate and one of the film.", "interface_dipole_eV": "How far joining raises the film's levels against the substrate's, from where a common vacuum level puts them."}, "search": ["NiO ends, before relaxing and in one cell of its face, in Ni₂O₂, Ni₂O₂ at 2.1 Å", "MoN ends, before relaxing and in one cell of its face, in N₂, Mo₄ at 0.8 Å, N₂ at 1.7 Å, N₂ at 2.5 Å", "the potential has no spin, and was given Mg in place of Ni"], "other_endings": null, "bonding": "shortest distance across 1.89 Å (N–Ni, the film's atom first); contacts within 1.17 times their covalent radii and 0.7 Å of both atoms' shortest: N–Ni 5.8 per nm² at 1.89 Å, Mo–O 11.6 per nm² at 2.43–2.44 Å", "magnetism": ["bulk NiO is antiferromagnetic, with 1.6 µB on Ni, which came lowest from 3 collinear starts in VASP's r²SCAN before it was relaxed, by 170 meV for each magnetic atom; longer and non-collinear orders weren't tried, and the real crystal's may differ", "in our DFT code's spheres, which differ from VASP's, its magnetic atoms nearest the interface have 1.5 µB on Ni, against 1.6 µB on Ni at the bare face; inside the slab they have 1.6 µB on Ni", "NiO's cells are counted as magnetic ones, and its slab's moments needn't cancel", "with spins started as in the bulk, the joined cell has 0.1 µB, and its parts 0.0"], "moments_of_the_structures_atoms_bohr_magnetons": [1.56, 0.06, -1.56, -0.06, 1.58, -0.03, -1.58, 0.03, 1.57, 0.0, -1.57, -0.0, 1.57, 0.0, -1.57, -0.0, 1.57, 0.0, -1.57, -0.0, 1.57, 0.0, -1.57, -0.0, 1.56, 0.0, -1.57, -0.01, 1.57, -0.02, -1.57, -0.02, 1.47, -0.02, -1.49, 0.05, 1.56, 0.06, -1.56, -0.06, 1.58, -0.03, -1.58, 0.03, 1.57, 0.0, -1.57, -0.0, 1.57, 0.0, -1.57, -0.0, 1.57, 0.0, -1.57, -0.0, 1.57, 0.0, -1.57, -0.0, 1.56, 0.0, -1.57, -0.01, 1.57, -0.02, -1.57, -0.02, 1.47, -0.02, -1.48, 0.05, 0.0, 0.0, 0.0, 0.0, 0.0, 0.0, -0.0, -0.0, -0.0, 0.0, -0.0, -0.0, -0.0, -0.0, 0.0, -0.0, 0.0, -0.0, 0.0, 0.0, 0.0, 0.0, 0.0, 0.0, -0.0, -0.0, -0.01, -0.01, -0.01, -0.01, -0.0, -0.0, -0.0, -0.0, 0.01, 0.01, 0.02, 0.02, 0.0, 0.0, -0.01, -0.01, -0.01, -0.01, -0.0, -0.0, 0.04, 0.04], "structure": {"cell_A": [[0.0, 5.862, 0.0], [-5.873, 0.0, 0.0], [0.0, 0.0, 46.08]], "symbols": "Ni O Ni O Ni O Ni O Ni O Ni O Ni O Ni O Ni O Ni O Ni O Ni O Ni O Ni O Ni O Ni O Ni O Ni O Ni O Ni O Ni O Ni O Ni O Ni O Ni O Ni O Ni O Ni O Ni O Ni O Ni O Ni O Ni O Ni O Ni O Ni O N N Mo Mo Mo Mo N N N N Mo Mo Mo Mo N N N N Mo Mo Mo Mo N N N N Mo Mo Mo Mo N N N N Mo Mo Mo Mo N N N N Mo Mo Mo Mo N N", "substrate_atoms": 72, "positions_from_the_learned_potential_A": [[-2.94, 5.84, 7.07], [-1.47, 1.44, 7.05], [-2.94, 2.91, 7.07], [-1.47, 4.37, 7.05], [-1.47, 1.44, 9.16], [-2.94, 2.91, 9.19], [-1.47, 4.37, 9.16], [-2.94, 5.84, 9.18], [-2.94, 2.91, 11.27], [-1.47, 4.37, 11.29], [-2.94, 5.84, 11.27], [-1.47, 1.44, 11.29], [-1.47, 4.37, 13.38], [-2.94, 5.84, 13.38], [-1.47, 1.44, 13.38], [-2.94, 2.91, 13.38], [-2.94, 5.84, 15.45], [-1.47, 1.45, 15.45], [-2.94, 2.91, 15.45], [-1.47, 4.38, 15.45], [-1.47, 1.45, 17.53], [-2.94, 2.92, 17.53], [-1.47, 4.38, 17.53], [-2.94, 5.85, 17.53], [-2.93, 2.92, 19.63], [-1.47, 4.38, 19.62], [-2.93, 5.85, 19.63], [-1.47, 1.45, 19.62], [-1.47, 4.37, 21.74], [-2.93, 5.85, 21.73], [-1.46, 1.46, 21.73], [-2.93, 2.91, 21.71], [-2.93, 5.85, 23.83], [-1.45, 1.5, 23.84], [-2.93, 2.9, 23.85], [-1.48, 4.33, 23.84], [-0.0, 5.84, 7.07], [-4.41, 1.44, 7.05], [-0.0, 2.91, 7.07], [-4.41, 4.37, 7.05], [-4.41, 1.44, 9.16], [-0.0, 2.91, 9.19], [-4.41, 4.37, 9.16], [-0.0, 5.84, 9.18], [-0.0, 2.91, 11.27], [-4.41, 4.37, 11.29], [-0.0, 5.84, 11.27], [-4.41, 1.44, 11.29], [-4.4, 4.37, 13.38], [-5.87, 5.84, 13.38], [-4.4, 1.44, 13.38], [-5.87, 2.91, 13.38], [-5.87, 5.84, 15.45], [-4.4, 1.45, 15.45], [-5.87, 2.91, 15.45], [-4.4, 4.38, 15.45], [-4.4, 1.45, 17.53], [-5.87, 2.92, 17.53], [-4.4, 4.38, 17.53], [-5.87, 5.85, 17.53], [-5.87, 2.92, 19.63], [-4.4, 4.38, 19.62], [-5.87, 5.85, 19.63], [-4.4, 1.45, 19.62], [-4.4, 4.37, 21.74], [-5.87, 5.84, 21.73], [-4.41, 1.46, 21.74], [-5.87, 2.92, 21.71], [-5.87, 5.84, 23.83], [-4.41, 1.5, 23.84], [-5.87, 2.93, 23.85], [-4.39, 4.33, 23.84], [-1.46, 2.95, 39.03], [-4.39, 2.88, 39.03], [-2.88, 1.61, 38.35], [-0.04, 1.53, 38.26], [-5.81, 4.21, 38.35], [-2.97, 4.3, 38.25], [-1.47, 5.82, 37.92], [-4.4, 0.01, 37.9], [-0.0, 2.99, 36.76], [-2.93, 2.83, 36.76], [-4.3, 4.41, 36.02], [-1.58, 4.4, 36.01], [-1.36, 1.41, 36.02], [-4.51, 1.42, 36.02], [-5.87, 5.74, 35.24], [-2.94, 0.08, 35.24], [-4.4, 2.91, 34.39], [-1.46, 2.91, 34.38], [-5.83, 1.43, 33.7], [-2.97, 1.46, 33.48], [-2.96, 4.39, 33.69], [-5.84, 4.37, 33.47], [-4.4, 5.85, 32.79], [-1.46, 5.84, 32.81], [-2.93, 3.03, 31.95], [-5.85, 2.79, 31.94], [-1.3, 4.38, 31.17], [-4.53, 4.38, 31.15], [-4.23, 1.44, 31.15], [-1.59, 1.45, 31.17], [-2.91, 5.72, 30.37], [-5.86, 0.1, 30.37], [-1.45, 2.95, 29.5], [-4.39, 2.87, 29.5], [-2.86, 1.46, 28.75], [-0.04, 1.49, 28.67], [-5.8, 4.36, 28.74], [-2.97, 4.33, 28.66], [-1.45, 5.8, 28.02], [-4.39, 0.02, 28.02], [-5.86, 2.98, 26.94], [-2.93, 2.84, 26.93], [-4.3, 4.47, 26.43], [-1.57, 4.47, 26.43], [-1.36, 1.35, 26.44], [-4.51, 1.36, 26.43], [-5.87, 5.73, 25.82], [-2.93, 0.1, 25.82]], "relaxed_positions_A": [[-2.94, 5.84, 7.07], [-1.47, 1.44, 7.05], [-2.94, 2.91, 7.07], [-1.47, 4.37, 7.05], [-1.47, 1.44, 9.16], [-2.94, 2.91, 9.19], [-1.47, 4.37, 9.16], [-2.94, 5.84, 9.18], [-2.94, 2.91, 11.27], [-1.47, 4.37, 11.29], [-2.94, 5.84, 11.27], [-1.47, 1.44, 11.29], [-1.47, 4.37, 13.38], [-2.94, 5.84, 13.38], [-1.47, 1.44, 13.38], [-2.94, 2.91, 13.38], [-2.94, 5.84, 15.45], [-1.47, 1.45, 15.45], [-2.94, 2.91, 15.45], [-1.47, 4.38, 15.45], [-1.47, 1.45, 17.53], [-2.94, 2.92, 17.53], [-1.47, 4.38, 17.53], [-2.94, 5.85, 17.53], [-2.94, 2.92, 19.6], [-1.47, 4.39, 19.61], [-2.94, 5.85, 19.6], [-1.47, 1.46, 19.61], [-1.47, 4.39, 21.68], [-2.94, 5.86, 21.67], [-1.46, 1.47, 21.68], [-2.93, 2.92, 21.66], [-2.93, 5.89, 23.7], [-1.45, 1.56, 23.8], [-2.93, 2.93, 23.74], [-1.48, 4.32, 23.8], [-0.0, 5.84, 7.07], [-4.41, 1.44, 7.05], [-0.0, 2.91, 7.07], [-4.41, 4.37, 7.05], [-4.41, 1.44, 9.16], [-0.0, 2.91, 9.19], [-4.41, 4.37, 9.16], [-0.0, 5.84, 9.18], [-0.0, 2.91, 11.27], [-4.41, 4.37, 11.29], [-0.0, 5.84, 11.27], [-4.41, 1.44, 11.29], [-4.4, 4.37, 13.38], [-5.87, 5.84, 13.38], [-4.4, 1.44, 13.38], [-5.87, 2.91, 13.38], [-5.87, 5.84, 15.45], [-4.4, 1.45, 15.45], [-5.87, 2.91, 15.45], [-4.4, 4.38, 15.45], [-4.4, 1.45, 17.53], [-5.87, 2.92, 17.53], [-4.4, 4.38, 17.53], [-5.87, 5.85, 17.53], [-5.87, 2.92, 19.6], [-4.4, 4.39, 19.61], [-5.87, 5.85, 19.6], [-4.4, 1.46, 19.61], [-4.4, 4.39, 21.68], [-5.87, 5.86, 21.67], [-4.41, 1.47, 21.68], [-5.87, 2.93, 21.66], [-5.87, 5.86, 23.7], [-4.42, 1.56, 23.8], [-5.87, 2.95, 23.74], [-4.39, 4.32, 23.8], [-1.47, 2.97, 38.8], [-4.41, 2.89, 38.8], [-2.89, 1.63, 38.12], [-0.05, 1.54, 38.02], [-5.83, 4.23, 38.12], [-2.98, 4.31, 38.02], [-1.48, 5.84, 37.69], [-4.42, 0.02, 37.67], [-0.02, 3.01, 36.53], [-2.95, 2.84, 36.53], [-4.32, 4.42, 35.79], [-1.6, 4.41, 35.78], [-1.38, 1.43, 35.79], [-4.53, 1.43, 35.79], [-5.88, 5.76, 35.01], [-2.95, 0.09, 35.01], [-4.41, 2.93, 34.16], [-1.48, 2.93, 34.15], [-5.84, 1.45, 33.47], [-2.98, 1.47, 33.25], [-2.98, 4.41, 33.46], [-5.85, 4.38, 33.24], [-4.41, 5.87, 32.56], [-1.48, 5.86, 32.58], [-2.95, 3.05, 31.72], [-5.86, 2.81, 31.71], [-1.32, 4.39, 30.94], [-4.55, 4.39, 30.92], [-4.25, 1.46, 30.92], [-1.61, 1.46, 30.94], [-2.93, 5.74, 30.12], [-5.87, 0.12, 30.13], [-1.46, 2.93, 29.27], [-4.4, 2.93, 29.26], [-2.92, 1.49, 28.48], [-0.01, 1.47, 28.44], [-5.86, 4.36, 28.47], [-2.94, 4.39, 28.43], [-1.46, 5.86, 27.76], [-4.4, 0.0, 27.77], [-5.87, 2.98, 26.61], [-2.93, 2.87, 26.61], [-4.32, 4.49, 26.22], [-1.55, 4.49, 26.22], [-1.39, 1.37, 26.23], [-4.48, 1.37, 26.23], [-5.87, 5.8, 25.59], [-2.93, 0.07, 25.59]], "largest_force_eV_per_A": 0.07}, "notes_on_the_results": {"warnings": ["The slab of NiO carries a field, by which its levels are put 0.14 eV lower at the interface than in its middle. The values are less sure for that.", "The comparison with measurements ranked the pairs of endings by their works of separation less the learned potential's costs of cutting their faces, and wasn't repeated with this ranking."], "why_null": "Values of bare_work_function_eV, work_of_separation_J_per_m2, interface_dipole_eV and other_endings that aren't known to be sound are left out."}, "run_times": ["structure search with the learned potential PET-MAD and D3 (120 atoms): 419 s on 16 vCPUs (AMD EPYC).", "r²SCAN+rVV10 potentials and edges of a bulk crystal in our DFT code (4 atoms): 7 s on 16 vCPUs (AMD EPYC).", "HSE06 band edges of a bulk crystal in our DFT code (4 atoms): 9 s on 16 vCPUs (AMD EPYC).", "r²SCAN+rVV10 relaxation of a slab in our DFT code, 6 runs (48 to 120 atoms): 154 to 4,369 s each on 16 vCPUs (Intel Xeon).", "r²SCAN+rVV10 single point of a slab in our DFT code, 2 runs (120 atoms): 648 to 830 s each on 60 vCPUs (AMD EPYC, Intel Xeon).", "r²SCAN+rVV10 single point of a slab in our DFT code, 3 runs (48 to 72 atoms): 50 to 268 s each on 16 vCPUs (Intel Xeon).", "r²SCAN+rVV10 single points of two or three slabs that differ in their far faces, for the ranking, in our DFT code (48 to 64 atoms): 407 s on 16 vCPUs (Intel Xeon).", "HSE06 band edges of NiO, at listed points and over the zone, in our DFT code (4 atoms): 10 s on 16 vCPUs (AMD EPYC)."]}